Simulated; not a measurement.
{"formula": "Ac(OH)2Cl", "space_group": "Pnma", "property": "effective masses", "method": {"name": "r²SCAN without spin–orbit coupling or phonons, as the bare bands' conductivity masses, averaged over each edge's carriers at 300 K", "program": "The DFT code and BoltzTraP2 26.3.1", "known_error": "In our tests against HSE06 with spin–orbit coupling, r²SCAN's mean masses were 8% off for the electrons of 12 semiconductors and 13% off for the holes of nine, which were mostly too light."}, "notes": ["A carrier's mass is the harmonic mean over directions.", "The distance to the next band is the least at one k-point, among the states within 0.1 eV of the edge.", "Spin–orbit coupling on its heavy atoms can change the masses markedly.", "The remaining notes are on the crystal's structure and ground state.", "The gap in r²SCAN is typically 20 to 30% too narrow, by our tests."], "values": {"electron_mass_mₑ": 0.42, "electron_masses_by_direction_mₑ": {"along b": 0.38, "along c": 0.42, "along a": 0.45}, "electron_density_of_states_mass_mₑ": 0.41, "effective_density_of_conduction_states_at_300_K_per_cm3": 6.5e+18, "conduction_bottom_at": "Γ", "distance_to_the_next_conduction_band_eV": 0.16, "hole_mass_mₑ": 1.8, "hole_masses_by_direction_mₑ": {"along b": 1.3, "along a": 2.1, "along c": 2.3}, "hole_density_of_states_mass_mₑ": 1.9, "effective_density_of_valence_states_at_300_K_per_cm3": 6.4e+19, "valence_top_at": "Γ", "distance_to_the_next_valence_band_eV": 0.02}, "structure": {"cell": {"a": 12.902, "b": 4.153, "c": 6.496}, "sites": [["Ac", "4c", 0.0699, 0.25, 0.2458], ["O", "4c", 0.0406, 0.25, 0.6387], ["O", "4c", 0.4162, 0.25, 0.4986], ["H", "4c", 0.1074, 0.25, 0.7063], ["H", "4c", 0.349, 0.25, 0.4332], ["Cl", "4c", 0.2746, 0.25, 0.9464]], "relaxed_in": "r²SCAN", "starting_structure": "a guess, made by putting other elements into another crystal's structure, and relaxing or resizing it with learned potentials"}, "ground_state": {"method": "r²SCAN", "program": "dft", "energy_above_hull_meV_per_atom": 0, "magnetic_order": "none"}, "run_times": {"this_property": ["r²SCAN single point with band energies, 6 runs (24 atoms, 24 k-points): from 10 s (bands at 66 k-points) to 2.1 min (bands at 320 k-points) on 16 vCPUs, summing to 5.8 min.", "BoltzTraP2, band interpolation and Boltzmann transport (24 atoms, 7 bands, 516 irreducible k-points): 13 s on 4 vCPUs (AMD EPYC).", "Together these used 93 vCPU-minutes."]}}